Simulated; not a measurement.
{"property": "how strain changes a point defect's energies", "host": "polar Hf0.5Zr0.5O2 with its cations ordered", "formula": "HfZrO4", "defect": "Ge on a site of Hf", "symbol": "Ge_Hf", "method": "Plane-wave PAW DFT, in a supercell of 144 sites with one k-point away from Γ, Gaussian smearing of 0.01 eV and no symmetry, at 0 K and without vibrations, dispersion or spin–orbit coupling. Each charge starts from its own lowest site, structure and spin, which a search of many sites, rebonded shapes and random moves had found in r²SCAN and HSE06, without strain. HSE06 relaxed the atoms to 0.005 eV/Å without strain, and to 0.01 at each strain of the series. DD-r²SCAN and r²SCAN each moved the atoms again, without strain. Each method has its own lattice and elastic constants, and its cutoff's middle is 510 eV in HSE06, 570 eV in DD-r²SCAN and 570 eV in r²SCAN. DD-r²SCAN is a dielectric-dependent global hybrid on r²SCAN, whose 20.5% of exact exchange is the inverse of r²SCAN's optical permittivity. Each relaxed cell was searched for lower electronic states, with an open shell's net spin held. A strained one starts from the unstrained structure and magnetic order, so another form may come lower under strain. Dipoles come from the stress less the perfect supercell's, averaged over the defect's own symmetry. Charged formation energies have Kumagai and Oba's correction, with r²SCAN's static permittivity and its slope in the strain. Their dipoles take the band edge's own slope, in place of the program's estimated offset.", "known_error": "Against measurements, and as a share of their mean size, HSE06 missed the volumes of 12 dopants in Si, Ge, GaAs and diamond by 20% on average, the pressure shifts of 16 levels in Si, Ge, GaAs and InP by 19%, and the traceless dipoles of 6 defects in Si and diamond by 26%, with every clear sign right. Most of those levels' shifts are largely the band's own. No other host was checked, and so no oxide or nitride.", "definitions": "Strain and stress are positive in tension. The conventional cell's a lies along x and its b in the plane of x and y, and tensors are listed as xx, yy, zz, yz, xz and xy. The elastic dipole is minus the formation energy's slope in the strain, with the atoms' chemical potentials fixed. The relaxation volume is that energy's slope in the pressure, where 1 Å³ is 6.24 meV/GPa. It's the crystal's change of volume at a fixed number of sites. An atom's listed neighbours are only its nearest, and may leave out bonds that are over about a tenth longer. A charged defect's values depend on where its electrons go, and have the Fermi level tied to the valence band's top unless they name the conduction band. Where a strain splits either edge, dipoles and slopes take its mean, while the series takes the highest valence state and the lowest conduction one. Under biaxial strain the crystal is a film on the named plane with a free face, and under uniaxial stress a bar along the named direction with free sides, both by linear elasticity. The values hold only for the printed form and its copies under the host's symmetry. Any form on an unlike site or along an unlike bond wasn't strained, though it can lie close in energy and have slopes of the other sign.", "notes": ["All the methods share a supercell and k-point that needn't have the host's symmetry. Where an unpaired electron has nearly equal orbitals to choose from, that can pick one or turn the dipole."], "host_crystal": {"space_group": "Pc", "a_b_c_Å": {"HSE06": [5.256, 5.046, 5.072], "DD-r²SCAN": [5.242, 5.034, 5.059], "r²SCAN": [5.265, 5.051, 5.078]}, "β_in_HSE06_degrees": 90.2, "volume_per_atom_Å3": {"HSE06": 11.21, "DD-r²SCAN": 11.13, "r²SCAN": 11.25}, "bulk_modulus_GPa": {"HSE06": 215, "DD-r²SCAN": 227, "r²SCAN": 214}, "elastic_constants_in_HSE06_GPa": {"C11": 370, "C12": 141, "C13": 105, "C22": 415, "C23": 132, "C25": 3, "C33": 406, "C35": 3, "C44": 95, "C46": -2, "C55": 88, "C66": 130}, "band_gap_eV": {"HSE06": 5.63, "DD-r²SCAN": 6.36, "r²SCAN": 4.47}, "gap_under_pressure_meV_per_GPa": {"HSE06": 10.9, "DD-r²SCAN": 13.5, "r²SCAN": 13.0}, "dipole_to_add_per_unit_charge_for_the_conduction_band_in_HSE06_eV": [-0.3, 3.6, 4.3, 0.0, 0.6, 0.0]}, "states": [{"charge": 1, "net_spin_μB": 1, "structure_in_HSE06": {"point_group_within_0.04_Å": "1", "in_words": "One Ge has 6 O at 1.88 to 1.97 Å, and lies 0.35 Å from a site of Hf, which in the perfect crystal has 7 neighbours at a mean 2.15 Å. The host's other largest moves are O by 0.43 Å and O by 0.33 Å. The largest moments, in μB, are 0.67 on O and 0.22 on O.", "nearest_atoms_Å": ["Ge 0.00 0.00 0.00", "O -0.94 -1.36 -0.94", "O 0.29 -1.04 1.55", "O -1.43 0.91 0.83", "O 0.64 1.17 -1.39", "O 1.09 1.23 1.04", "O 1.38 -1.10 -0.87", "O -2.02 1.14 -1.67"]}, "Bader_charges_and_volumes_in_HSE06": "Ge +2.57 e and 6.3 Å³; the perfect host's Hf +2.78 e and 9.7 Å³; the perfect host's O -1.38 e and 11.9 Å³; the perfect host's Zr +2.74 e and 9.8 Å³", "elastic_dipole_eV": {"HSE06": [3.5, -3.3, -0.1, -2.7, 3.6, 0.4], "DD-r²SCAN": [3.3, -4.4, -0.5, -2.5, 4.3, 0.9], "r²SCAN": [2.1, -3.1, -0.5, -2.9, 3.6, -0.8]}, "relaxation_volume_Å3": {"HSE06": 0.2, "DD-r²SCAN": -0.3, "r²SCAN": -0.3}, "relaxation_volume_with_the_Fermi_level_at_the_conduction_band_Å3": {"HSE06": 2.0, "DD-r²SCAN": 1.9, "r²SCAN": 1.8}, "slopes_of_the_formation_energy": {"meV_per_%_of_biaxial_strain": {"(0 0 1)": {"HSE06": -3, "DD-r²SCAN": 9, "r²SCAN": 7}}, "meV_per_%_of_strain_under_uniaxial_stress": {"[1 0 0]": {"HSE06": -45, "DD-r²SCAN": -48, "r²SCAN": -32}}}}, {"charge": 0, "net_spin_μB": 0, "structure_in_HSE06": {"point_group_within_0.1_Å": "1", "in_words": "One Ge has 5 O at 1.85 to 1.96 Å and 1 O at 2.19 Å, and lies 0.24 Å from a site of Hf, which in the perfect crystal has 7 neighbours at a mean 2.15 Å. The host's other largest moves are O by 0.36 Å and O by 0.35 Å.", "nearest_atoms_Å": ["Ge 0.00 0.00 0.00", "O -0.99 1.34 -0.81", "O 0.38 0.86 1.62", "O 0.66 -1.27 -1.29", "O -1.35 -1.05 0.91", "O 1.57 0.89 -0.77", "O 1.17 -1.45 1.15", "O -1.96 -1.34 -1.58"]}, "Bader_charges_and_volumes_in_HSE06": "Ge +2.54 e and 6.6 Å³", "elastic_dipole_eV": {"HSE06": [3.6, -5.0, -3.5, 3.2, 5.0, 1.3], "DD-r²SCAN": [2.9, -5.3, -3.8, 3.3, 5.2, 1.6], "r²SCAN": [3.2, -4.4, -3.2, 3.1, 4.8, 1.6]}, "relaxation_volume_Å3": {"HSE06": -1.0, "DD-r²SCAN": -1.4, "r²SCAN": -1.0}, "slopes_of_the_formation_energy": {"meV_per_%_of_biaxial_strain": {"(0 0 1)": {"HSE06": -6, "DD-r²SCAN": 2, "r²SCAN": -8}}, "meV_per_%_of_strain_under_uniaxial_stress": {"[1 0 0]": {"HSE06": -57, "DD-r²SCAN": -52, "r²SCAN": -53}}}}, {"charge": -2, "net_spin_μB": 0, "structure_in_HSE06": {"point_group_within_0.1_Å": "1", "in_words": "One Ge has 3 O at 1.96 to 2.08 Å, and lies 0.28 Å from a site of Hf, which in the perfect crystal has 7 neighbours at a mean 2.15 Å. The host's other largest moves are O by 0.35 Å.", "nearest_atoms_Å": ["Ge 0.00 0.00 0.00", "O -0.89 1.59 -0.72", "O 0.52 0.77 1.82", "O 1.75 0.78 -0.81", "O 1.24 -1.86 -1.44"]}, "Bader_charges_and_volumes_in_HSE06": "Ge +1.45 e and 12.6 Å³", "elastic_dipole_eV": {"HSE06": [8.8, 17.7, 13.3, -1.1, 0.2, -0.1], "DD-r²SCAN": [10.0, 18.9, 13.5, -1.2, 0.1, -0.1], "r²SCAN": [9.1, 17.3, 13.0, -1.1, 0.0, -0.2]}, "relaxation_volume_Å3": {"HSE06": 9.5, "DD-r²SCAN": 9.8, "r²SCAN": 9.6}, "relaxation_volume_with_the_Fermi_level_at_the_conduction_band_Å3": {"HSE06": 6.1, "DD-r²SCAN": 5.4, "r²SCAN": 5.4}, "slopes_of_the_formation_energy": {"meV_per_%_of_biaxial_strain": {"(0 0 1)": {"HSE06": -188, "DD-r²SCAN": -207, "r²SCAN": -186}}, "meV_per_%_of_strain_under_uniaxial_stress": {"[1 0 0]": {"HSE06": -15, "DD-r²SCAN": -19, "r²SCAN": -16}}}}], "levels": [{"transition": "(+1/0)", "above_the_valence_band_eV": {"HSE06": 0.67, "DD-r²SCAN": 1.06, "r²SCAN": 0.05}, "growth_of_its_distance_from_the_valence_band_meV_per_GPa": {"HSE06": -8, "DD-r²SCAN": -7, "r²SCAN": -4}, "growth_of_its_distance_from_the_conduction_band_meV_per_GPa": {"HSE06": 19, "DD-r²SCAN": 20, "r²SCAN": 17}}, {"transition": "(0/-2)", "above_the_valence_band_eV": {"HSE06": 3.91, "DD-r²SCAN": 4.41, "r²SCAN": 3.12}, "growth_of_its_distance_from_the_valence_band_meV_per_GPa": {"HSE06": 33, "DD-r²SCAN": 35, "r²SCAN": 33}, "growth_of_its_distance_from_the_conduction_band_meV_per_GPa": {"HSE06": -22, "DD-r²SCAN": -21, "r²SCAN": -20}}], "agreement_of_the_methods": "Each of the defect's volumes and slopes has 3 methods. Of the 14 that aren't close to zero, they differ on the sign of 2 (the biaxial slope for the charge +1 on (0 0 1) and the biaxial slope for the charge 0 on (0 0 1)), and their range is a median 13% of the largest size. They agree on the order of the charges' volumes.", "series_in_HSE06": {"hydrostatic_pressure": {"volume_change_%": [-1.5, 0.0, 1.5], "pressure_GPa": [3.38, 0.0, -3.06], "band_gap_eV": [5.668, 5.627, 5.598], "charge_+1": {"change_in_formation_energy_meV": [-3, 0, -19], "the_same_at_the_conduction_band_meV": [38, 0, -48], "mean_distance_from_Ge_to_its_6_nearest_O_Å": [1.913, 1.917, 1.921]}, "charge_0": {"change_in_formation_energy_meV": [-29, 0, 9], "mean_distance_from_Ge_to_its_5_nearest_O_Å": [1.91, 1.91, 1.91]}, "charge_-2": {"change_in_formation_energy_meV": [195, 0, -185], "mean_distance_from_Ge_to_its_3_nearest_O_Å": [2.032, 2.031, 2.031]}, "(+1/0)_above_the_valence_band_eV": [0.642, 0.667, 0.695], "(0/-2)_above_the_valence_band_eV": [4.023, 3.911, 3.814]}, "biaxial_strain_on_(0 0 1)": {"strain_%": [-2.0, -1.0, 0.0, 1.0, 2.0], "stress_GPa": [-10.21, -4.89, 0.0, 4.36, 8.01], "volume_change_per_unit_strain": 1.42, "band_gap_eV": [5.648, 5.638, 5.627, 5.625, 5.643], "rise_of_the_valence_top_beyond_its_mean_slope_meV": [0, -1, 0, -4, -19], "charge_+1": {"change_in_formation_energy_meV": [-62, -15, 0, -29, -106], "the_same_at_the_conduction_band_meV": [-41, -3, 0, -30, -90], "mean_distance_from_Ge_to_its_6_nearest_O_Å": [1.91, 1.914, 1.917, 1.92, 1.923]}, "charge_0": {"change_in_formation_energy_meV": [-70, -16, 0, -34, -122], "mean_distance_from_Ge_to_its_5_nearest_O_Å": [1.915, 1.913, 1.91, 1.906, 1.903]}, "charge_-2": {"change_in_formation_energy_meV": [318, 176, 0, -191, -379], "mean_distance_from_Ge_to_its_3_nearest_O_Å": [2.052, 2.041, 2.031, 2.022, 2.013]}, "(+1/0)_above_the_valence_band_eV": [0.659, 0.666, 0.667, 0.662, 0.651], "(0/-2)_above_the_valence_band_eV": [4.104, 4.006, 3.911, 3.832, 3.782]}, "uniaxial_stress_along_[1 0 0]": {"strain_%": [-1.0, 0.0, 1.0], "stress_GPa": [-3.24, 0.0, 2.98], "volume_change_per_unit_strain": 0.55, "band_gap_eV": [5.607, 5.627, 5.648], "charge_+1": {"change_in_formation_energy_meV": [37, 0, -57], "the_same_at_the_conduction_band_meV": [17, 0, -36], "mean_distance_from_Ge_to_its_6_nearest_O_Å": [1.918, 1.917, 1.916]}, "charge_0": {"change_in_formation_energy_meV": [48, 0, -68], "mean_distance_from_Ge_to_its_5_nearest_O_Å": [1.912, 1.91, 1.908]}, "charge_-2": {"change_in_formation_energy_meV": [10, 0, -18], "mean_distance_from_Ge_to_its_3_nearest_O_Å": [2.029, 2.031, 2.032]}, "(+1/0)_above_the_valence_band_eV": [0.679, 0.667, 0.656], "(0/-2)_above_the_valence_band_eV": [3.891, 3.911, 3.935]}}, "run_times": ["HSE06 relaxation and search for lower states of the perfect supercell, in the DFT code (144 atoms): 38 s on one H100.", "HSE06 relaxation and search for lower states, in the DFT code, 3 runs (144 atoms): 37 to 55 s each on one H200.", "HSE06 relaxations and searches for lower states under strain of the perfect supercell, in the DFT code, 2 runs (144 atoms): 71 to 140 s each on one H200.", "HSE06 relaxations and searches for lower states under strain of the perfect supercell, in the DFT code (144 atoms): 72 s on one H100.", "HSE06 relaxations and searches for lower states under strain, in the DFT code, 3 runs (144 atoms): 265 to 355 s each on one H200.", "DD-r²SCAN relaxation and search for lower states of the perfect supercell, in the DFT code (144 atoms): 51 s on one H100.", "DD-r²SCAN relaxation and search for lower states, in the DFT code, 3 runs (144 atoms): 55 to 69 s each on one H200.", "r²SCAN relaxation and search for lower states of the perfect supercell, in the DFT code (144 atoms): 185 s on 8 vCPUs (AMD EPYC).", "r²SCAN relaxation and search for lower states, in the DFT code, 3 runs (144 atoms): 357 to 437 s each on 8 vCPUs (AMD EPYC, Intel Xeon)."]}